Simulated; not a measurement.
{"film": "amorphous In–Ga–Zn oxide (In:Ga:Zn = 1:1:2)", "defect": "one F in place of an O", "series": "F atoms in place of O in amorphous In–Ga–Zn oxide (In:Ga:Zn = 1:1:2), from site to site", "method": "Plane-wave PAW DFT in our DFT code, at the one k-point (¼, ¼, ¼) and at the film's own fixed lattice. r²SCAN found the structures, with the middle of a smooth cutoff at 330 eV in the searches and then at 540 eV. HSE06, DD-PBE0 and HISS are single points at those structures, at 510 eV. DD-PBE0 has 1/ε∞ = 0.28 of exact exchange, by the film's calculated ε∞, and HISS is a double range-separated hybrid. An even number of electrons was relaxed without spin, and then tested for a lower magnetic state in r²SCAN, but not in the hybrids. \"HSE06, relaxed\" is no single point, but has each structure converged again in HSE06. At each charge DFT relaxed starting structures about the site. Where a first round of those gave a form of the wanted sort, with an even number of electrons, a learned potential proposed more. The lowest form of that sort was taken, which needn't be the lowest in the cell. Where hops were searched, it then settled, step by step, into any lower minimum that it reaches with its charge kept, either over less than 0.2 eV or, if that minimum is no hop away, by a way no higher than its lowest hop. The film wasn't annealed about it. At +1 it's the ion F⁻ at the chosen O's site, or within 2.5 Å of it. At −1, r²SCAN searched for a form that traps two further electrons on metals, of which one lies within 4.2 Å of that site or of the ion. Where there is none, or the level (+1/−1) lies over the conduction edge, it's a shallow donor as far as this search shows, and any such trap is at most metastable. Its starts had the ion at or beside its site, so that form and level are for an ion that has had no time to diffuse away. Parting into a neutral vacancy and a distant ion is often lower, and is estimated apart, where both were calculated. That adds the vacancy's formation energy to that of the added ion that is its cell's lowest in r²SCAN, with no interaction or barrier. Charge 0 wasn't searched, since all three traps of one electron that we tested gave it to the band in a larger cell. A hop moves the defect by over 1.5 Å, or changes which anions are bonded to each other. It keeps its charge all the way, and in r²SCAN has a barrier back of at least 0.15 eV. Ways on which the charge leaves for a band weren't aimed at, and don't count. A move of under 2.5 Å counts only if the ion both loses a metal and gains one. Changing places with an O was hardly searched. A hop may only cross the void that it's in, and leaving that can take several times as much, so the lowest doesn't show how mobile it is. Its hops were aimed at places between the film's atoms. Most leave its own site vacant, though an O may move in. Those by way of a second vacancy, which may be far lower, weren't searched. A hop's barrier is r²SCAN's highest saddle over the start, with no zero-point energy or correction for images. Where it has several, those within 0.1 eV of that one were tested too, and some lower ones, as where its prefactor is large. Its rate adds the waiting time over any of them that lengthens the wait by a quarter or more in some method. An untested one may still be the slowest. A rate is along that one way, and counts no time in any minimum but the start. A hop's end may fall further. A single hop may be undone, so these aren't the activation energies of diffusion. Climbing-image nudged elastic bands (NEBs) ran towards the likeliest neighbouring minima. A saddle was sought at each hump, and any that converged was relaxed down both sides, until saddles, or NEBs with no hump, joined the two ends, or a few rounds had run. The lowest hops found are given, with each sort of end in turn. Rates are from harmonic transition-state theory with quantum modes and no thermal expansion, times Skodje and Truhlar's tunnelling factor for a parabolic barrier. A prefactor is one saddle's rate divided by exp(−barrier/kT), so it includes the zero-point energy, which the barrier leaves out. Every method's rate has r²SCAN's prefactor, in which any other mode within 15 cm⁻¹ of zero counts as 15. The modes are the whole cell's, at the lower cutoff. Structures and charges are r²SCAN's. A way that was still unjoined after a few rounds of NEBs was dropped, unless those put it under every joined hop, in which case more were run. In, Ga and Zn count as bonded to O, F or N within 2.65, 2.35 and 2.5 Å, and to Cl within 0.35 more. Two anions are bonded within 2.1 Å, or 2.3 with Cl. A metal's count of O leaves out an added O₂. Its bond to O is broken or made if it passes that length by 0.15 Å on both sides.", "film's_making": "The film is modelled by 8 cubic, periodic and stoichiometric cells of 162 atoms, with no surface and no hydrogen of their own. A learned potential cooled each from a melt, at 30 K/ps from 1,900 to 700 K, at no pressure. Most compositions were cooled more slowly, but those like this one then tend to crystallise. r²SCAN relaxed the cells to zero pressure, though a cube keeps a shear stress of about 1 GPa, and aged them: it put a vacancy (neutral, and +2) or a proton at each O, or a hydride beside each metal atom, relaxed, undid that and relaxed again, and kept any form that was over 0.04 eV lower with no O–O or metal–metal bond. A wider search can still find lower ones. A sputtered or ALD film isn't made so, and its structure may differ.", "known_errors": "At 14 sites of seven such defects in two compositions, r²SCAN's search was repeated with about twice the starts and paths. Two, of F and Cl in an O's place, found lower starts and hadn't ended. Of the others' 14 lowest barriers, eight stayed within 0.05 eV, and six fell, by 3 to 23%, so a lower hop is often missed. Converged again in cells four times as large, in r²SCAN at the lower cutoff, 13 barriers moved by 0.06 eV (root mean square; 4% of their mean), and one of them by about 20%. Another, which moves 26 atoms, didn't converge there. At the same structures, 94 r²SCAN barriers, none of them O₂'s, differed in VASP by 0.05 eV (root mean square; 4% of their mean), and the oxide ion's by 9%. Against the RPA at the same structures, 131 barriers of F, Cl, N₂ and the oxide ion differed by 8% in r²SCAN, 4% in HSE06, 5% in DD-PBE0 and 14% in HISS (root mean squares, over their mean of 1.3 eV). These defects' prefactors weren't tested, and nor was the harmonic approximation.", "lab_check": "We know of no measured barrier or rate that is surely this defect's, so these values are unchecked.", "cell": {"atoms": "In18 Ga18 Zn36 O90", "side_Å": 12.73, "film's_density_g/cm³": 5.67}, "site": "cell 8, site 133 (In2Zn2), an O that was chosen at random, apart from its cell's others", "charges": [{"charge": "+1", "start": {"it_is": "a fluoride ion", "its_anions": [{"atom": "F", "its_metals_(and_how_many_O_each_has)": "Zn at 2.08 Å (3 O), In at 2.20 Å (5 O), In at 2.37 Å (5 O)", "Bader_charge_e": -0.8}]}, "search": "18 relaxations at neighbouring places, 11 NEBs and 12 saddles, some of which may be the same", "hops": [{"hop": "F changes places with an O", "its_move_Å": 3.24, "its_metals": {"kept": "Zn", "lost": "In2", "gained": "GaZn"}, "from_its_site_at_the_start_and_the_end_Å": [0.1, 3.2], "an_O_ends_within_1_Å_of_where_it_was": true, "saddles_on_the_way": 1, "film's_change": {"furthest_move": "F by 3.24 Å", "move_over_0.5_Å": "1 F, 1 O, 1 Zn and 1 Ga", "bonds_broken": "1 Ga–O and 1 Zn–O", "bonds_made": "1 In–O"}, "saddle": {"its_unstable_mode_moves_most": "F", "its_anions": [{"atom": "F", "its_metals_(and_how_many_O_each_has)": "Zn at 1.95 Å (3 O), Zn at 2.08 Å (4 O), Zn at 2.16 Å (4 O)", "Bader_charge_e": -0.8}], "atoms_within_3.5_Å_of_the_moving_F_xyz": "F 0.00 0.00 0.00; Zn 0.15 -0.19 -1.94; Zn -0.96 0.30 1.82; Zn 1.87 0.95 0.50; O 1.82 0.81 -1.55; O 0.95 0.67 2.26; O -1.52 -1.60 1.32; O -1.70 -0.57 -2.19; O -2.47 1.49 1.23; In -2.40 -2.12 -0.59; Ga -0.19 -2.83 1.67", "imaginary_wavenumber_cm⁻¹": 100}, "end": {"it_is": "a fluoride ion", "its_anions": [{"atom": "F", "its_metals_(and_how_many_O_each_has)": "Ga at 1.93 Å (3 O), Zn at 2.05 Å (3 O), Zn at 2.38 Å (3 O)", "Bader_charge_e": -0.8}]}, "end_over_the_start_eV": {"r²SCAN": 1.02, "HSE06": 1.06, "DD-PBE0": 1.08, "HISS": 1.11, "HSE06, relaxed": 1.06}, "barrier_eV": {"r²SCAN": 1.89, "HSE06": 1.95, "DD-PBE0": 1.95, "HISS": 2.02, "HSE06, relaxed": 1.95}, "barrier's_range_across_methods": {"eV": 0.12, "percent_of_their_mean": 6}, "zero-point_change_eV": 0.01, "rates": {"100 °C": {"prefactor_THz": 20.0, "log10_of_the_rate_per_second": {"r²SCAN": -12.3, "HSE06": -13.0, "DD-PBE0": -13.1, "HISS": -13.9, "HSE06, relaxed": -13.0}, "range_in_decades": 1.6}, "250 °C": {"prefactor_THz": 22.0, "log10_of_the_rate_per_second": {"r²SCAN": -4.9, "HSE06": -5.4, "DD-PBE0": -5.5, "HISS": -6.1, "HSE06, relaxed": -5.4}, "range_in_decades": 1.2}, "400 °C": {"prefactor_THz": 24.0, "log10_of_the_rate_per_second": {"r²SCAN": -0.8, "HSE06": -1.2, "DD-PBE0": -1.3, "HISS": -1.7, "HSE06, relaxed": -1.2}, "range_in_decades": 0.9}}}], "barriers_of_the_other_hops_that_were_found,_in_r²SCAN_at_the_lower_cutoff_eV": [2.52, 2.78, 3.0, 3.03, 3.07, 3.27, 3.53]}], "note_on_the_runs": "A run of rough relaxations has up to four, with the time of all and the steps of the longest.", "run_times": ["rough r²SCAN relaxations of a search, in our DFT code, 5 runs (162 atoms): 413 to 1,823 s each on 4 vCPUs (AMD EPYC, Intel Xeon).", "rough r²SCAN bands, with their saddles and descents, in our DFT code, 11 runs (162 atoms): 512 to 5,464 s each on 4 vCPUs (AMD EPYC, Intel Xeon).", "r²SCAN saddle search and single point, in our DFT code (162 atoms): 292 s on 8 vCPUs (Intel Xeon).", "single points in HSE06, DD-PBE0, HISS, with the search for lower states, in our DFT code, 2 runs (162 atoms): 39 to 48 s each on one H100.", "HSE06 saddle search and single point, in our DFT code (162 atoms): 27 s on one H100.", "r²SCAN relaxation and single point, in our DFT code (162 atoms): 241 s on 8 vCPUs (Intel Xeon).", "HSE06 relaxation and single point, in our DFT code (162 atoms): 22 s on one H100.", "the whole cell's rough r²SCAN force constants, by finite differences, in our DFT code, 2 runs (162 atoms): 197 to 202 s each on one H100."]}